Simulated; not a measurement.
{"formula": "Ca2InS4", "space_group": "P-1", "property": "orbital make-up of the electronic states", "method": {"name": "r²SCAN, with Löwdin's projections of the states", "program": "our DFT code", "known_error": "In our tests on 61 crystals, our DFT code and VASP agreed within 0.05 eV on a centre and 1 point on a share nine times in ten, but another choice of orbitals often changes a share by 10 to 60% of itself, and typically moves a centre by 0.1 eV, or by 0.3 for an early metal's d and 0.7 for a metal's p."}, "notes": ["Our DFT code projects the states on free atoms' orbitals, made orthogonal by Löwdin's method, and our own script averages over energy, so counts and shares are approximate.", "A shell's centre is the mean energy of the middle 80% of its filled states, over all its element's atoms, and its marks are the means around their 10% and 90% points. Its count includes its share of the bonds, so a formally empty shell has one too.", "Energies are from the valence-band top, and states are counted down to −17 eV. A shell may have gaps between its marks, so its centre is a mean and needn't be a level. Weight in a distant band can pull a mark far out, and the centre too.", "The shares of the highest filled and the lowest empty state are means over any states that are degenerate with them. Those within 0.3 eV can differ, since a flatter band nearby can outweigh that state.", "The rest of the states lies in shells that aren't named, such as most elements' outer s, or in no orbital, as between the atoms. Most metals' empty p shells aren't projected on, so their neighbours' counts and shares take in part of that weight.", "The empty d shell of Ca is projected on for the shares, and not for the counts.", "The d shell of Ca is wide enough to take in part of the neighbours' states, so its weight in the filled states can be too high.", "These states are calculated without spin–orbit coupling, which would split In 5p.", "The remaining notes are on the crystal's structure and ground state.", "The gap in r²SCAN is typically 20 to 30% too narrow, by our tests."], "values": {"filled_shells": {"In 5s": {"electrons_per_atom": 0.9, "centre_eV": -6.52, "lower_mark_eV": -12.8, "upper_mark_eV": -4.0}, "In 5p": {"electrons_per_atom": 1.5, "centre_eV": null, "lower_mark_eV": null, "upper_mark_eV": -2.1}, "S 3p": {"electrons_per_atom": 5.0, "centre_eV": -2.29, "lower_mark_eV": -4.3, "upper_mark_eV": -0.7}}, "shares_within_0.3_eV_of_the_valence_band_top_percent": {"S 3p": 86, "Ca 3d": 10, "In 5p": 1, "In 5s": 1, "the rest": 2}, "shares_within_0.3_eV_of_the_conduction_band_bottom_percent": {"In 5s": 39, "S 3p": 31, "Ca 3d": 11, "In 5p": 6, "the rest": 12}, "shares_of_the_highest_filled_state_percent": {"S 3p": 89, "Ca 3d": 10, "the rest": 1}, "shares_of_the_lowest_empty_state_percent": {"In 5s": 43, "S 3p": 28, "Ca 3d": 15, "In 5p": 6, "the rest": 9}}, "structure": {"cell": {"a": 5.785, "b": 9.055, "c": 12.75, "alpha": 82.27, "beta": 89.87, "gamma": 90.12}, "sites": [["Ca", "2i", 0.2436, 0.092, 0.3792], ["Ca", "2i", 0.2495, 0.629, 0.5572], ["Ca", "2i", 0.2508, 0.3805, 0.9526], ["Ca", "2i", 0.2501, 0.8169, 0.8251], ["In", "2i", 0.2059, 0.8609, 0.1486], ["In", "2i", 0.3099, 0.1932, 0.6563], ["S", "2i", 0.0629, 0.5564, 0.7621], ["S", "2i", 0.2458, 0.3478, 0.4885], ["S", "2i", 0.2421, 0.1328, 0.8468], ["S", "2i", 0.253, 0.1307, 0.149], ["S", "2i", 0.2548, 0.7884, 0.3431], ["S", "2i", 0.2522, 0.673, 0.0277], ["S", "2i", 0.2543, 0.9326, 0.6019], ["S", "2i", 0.4286, 0.5513, 0.7616]], "relaxed_in": "r²SCAN", "starting_structure": "a guess, made by putting other elements into another crystal's structure, and relaxing or resizing it with learned potentials"}, "ground_state": {"method": "r²SCAN", "program": "our DFT code", "energy_above_hull_meV_per_atom": 69, "magnetic_order": "none"}, "notes_on_the_results": {"notes": ["Part of In 5p lies far down, among the s bands, which pull its lower mark down to −12.5 eV, and can pull its centre too, which comes out at −6.16 eV, so neither is given as a value."]}, "run_times": {"this_property": ["Our DFT code, r²SCAN single point with density of states, 2 runs (28 atoms, 45 k-points, 350-point k-mesh for the density of states): 1.7 to 2.1 min each on 16 vCPUs (AMD EPYC).", "Of these, the runs added for the analysis of the shells (methods run: r²SCAN) used 33 vCPU-minutes.", "Of these, the runs added for the analysis of the band edges (methods run: r²SCAN) used 27 vCPU-minutes.", "A calculation may also rest on runs that weren't added for it."]}}